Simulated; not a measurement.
{"series": "Adsorption of SF6 on β-Si₃N₄(0001)", "what_changes": "how the surface is ended", "about": "These values are gathered from the members' own records, and the series may have further members that aren't given here. A pair of members is compared in the methods that have both. The methods disagree on it if two put it in opposite orders, each by more than any stated margin, and it's otherwise too close to tell if one is within that margin. Signs are counted likewise. A percentage is null where the mean size is within the margin. Agreement between methods doesn't show that they're right.", "quantities": [{"quantity": "adsorption energy, in eV", "methods_and_checks": ["Plane-wave PAW DFT, with one adsorbate in a periodic slab's cell. A learned potential proposed the poses, r²SCAN+rVV10 relaxed the best, and the other functionals took its lowest structure, which they relaxed again on metals and left as it was elsewhere, so another form may be lower in them. Each value is for the lowest structure found in which the adsorbate stays whole, counted from the clean slab and the free adsorbate, and is negative for binding. A member that reacted in every start, or in effect in its lowest structure, is missing. Reactions weren't searched for and no barrier was calculated, so a member with no remark on a lower product may be only metastable too. Members can also differ in their cell, as each one's coverage shows, and unlike surfaces in their slab's thickness and in how fully they're ended."], "members": [{"member": "bare β-Si₃N₄(0001)", "note": "0.7 per nm²; F bonded to the surface's Si at 1.92 Å; counted from a metastable form of the clean slab; the search also met a lower product of a reaction, at -13.29 eV in r²SCAN+rVV10; its class is unchecked against measurements", "r²SCAN+rVV10": -0.45, "rev-vdW-DF2": -0.27, "RPBE-D3": -0.15, "HSE06-D3": -0.35, "ωB97M-V": -0.45}, {"member": "β-Si₃N₄(0001) with 6.0 F and 6.0 NH per nm²", "note": "0.7 per nm²; no bond to the surface; its class is unchecked against measurements", "r²SCAN+rVV10": -0.31, "rev-vdW-DF2": -0.21, "RPBE-D3": -0.21, "HSE06-D3": -0.26, "ωB97M-V": -0.3}, {"member": "β-Si₃N₄(0001) with 6.0 NH₂ and 6.0 NH per nm²", "note": "0.7 per nm²; no bond to the surface; its class is unchecked against measurements", "r²SCAN+rVV10": -0.26, "rev-vdW-DF2": -0.19, "RPBE-D3": -0.21, "HSE06-D3": -0.23, "ωB97M-V": -0.25}, {"member": "β-Si₃N₄(0001) with 6.0 OH and 6.0 NH per nm²", "note": "0.7 per nm²; no bond to the surface; counted from a metastable form of the clean slab; its class is unchecked against measurements", "r²SCAN+rVV10": -0.3, "rev-vdW-DF2": -0.19, "RPBE-D3": -0.19, "HSE06-D3": -0.24, "ωB97M-V": -0.29}], "agreement": {"margin": 0.05, "all methods": {"on_each_member's_sign": {"agree": 4, "disagree": 0}, "on_each_pair's_order": {"agree": 0, "disagree": 2, "too_close_to_tell": 4}}, "rev-vdW-DF2 against r²SCAN+rVV10": {"on_each_member's_sign": {"agree": 4, "disagree": 0}, "on_each_pair's_order": {"agree": 3, "disagree": 0, "too_close_to_tell": 3}, "mean_difference": 0.115, "mean_absolute_difference_as_percent_of_the_mean_size": 34.8, "mean_absolute_difference_in_changes_between_members_as_percent_of_their_mean_size": 58.6}, "RPBE-D3 against r²SCAN+rVV10": {"on_each_member's_sign": {"agree": 4, "disagree": 0}, "on_each_pair's_order": {"agree": 0, "disagree": 2, "too_close_to_tell": 4}, "mean_difference": 0.14, "mean_absolute_difference_as_percent_of_the_mean_size": 42.4, "mean_absolute_difference_in_changes_between_members_as_percent_of_their_mean_size": 131.0}, "HSE06-D3 against r²SCAN+rVV10": {"on_each_member's_sign": {"agree": 4, "disagree": 0}, "on_each_pair's_order": {"agree": 3, "disagree": 0, "too_close_to_tell": 3}, "mean_difference": 0.06, "mean_absolute_difference_as_percent_of_the_mean_size": 18.2, "mean_absolute_difference_in_changes_between_members_as_percent_of_their_mean_size": 37.9}, "ωB97M-V against r²SCAN+rVV10": {"on_each_member's_sign": {"agree": 4, "disagree": 0}, "on_each_pair's_order": {"agree": 3, "disagree": 0, "too_close_to_tell": 3}, "mean_difference": 0.0075, "mean_absolute_difference_as_percent_of_the_mean_size": 2.3, "mean_absolute_difference_in_changes_between_members_as_percent_of_their_mean_size": 5.2}}}]}